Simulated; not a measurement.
{"series": "Ions by the loss of H from SbH₃₋ₙ(OiPr)ₙ, in the gas", "what_changes": "the number of H ligands that OiPr replaces, n", "about": "These values are gathered from the members' own records, and the series may have further members that aren't given here. A pair of members is compared in the methods that have both. The methods disagree on it if two put it in opposite orders, each by more than any stated margin, and it's otherwise too close to tell if one is within that margin. Signs are counted likewise. A percentage is null where the mean size is within the margin. Agreement between methods doesn't show that they're right.", "quantities": [{"quantity": "the threshold at 0 K of dissociative attachment, with the electron on what is lost, in eV", "methods_and_checks": ["A threshold is the least energy that an electron has to bring for the parts at rest, with no barrier or resonance calculated, and a negative one means that the step gives out energy. Single points in PySCF, in a triple-zeta basis with diffuse functions (quadruple zeta for CCSD(T)), on ωB97X-D3(BJ) structures, with a shared spin–orbit shift and, unless the value is vertical, zero-point energy. A member may never have been made. Each ion has the lowest form that any start reached. Other isomers weren't searched for, and may lie lower. Thresholds of attachment aren't checked against measurements."], "members": [{"member": "e⁻ + SbH3 → SbH2 + H⁻", "ωB97M-V": 2.01, "PBE0-D3(BJ)": 2.13, "r²SCAN-D4": 2.05, "B2GP-PLYP-D3(BJ)": 2.19, "CCSD(T)": 2.05}, {"member": "e⁻ + SbH2(OiPr) → SbH(OiPr) + H⁻", "ωB97M-V": 1.93, "PBE0-D3(BJ)": 2.03, "r²SCAN-D4": 1.94, "B2GP-PLYP-D3(BJ)": 2.12, "CCSD(T)": 2.0}], "agreement": {"margin": 0.05, "all methods": {"on_each_member's_sign": {"agree": 2, "disagree": 0}, "on_each_pair's_order": {"agree": 0, "disagree": 0, "too_close_to_tell": 1}}, "PBE0-D3(BJ) against ωB97M-V": {"on_each_member's_sign": {"agree": 2, "disagree": 0}, "on_each_pair's_order": {"agree": 1, "disagree": 0}, "mean_difference": 0.11, "mean_absolute_difference_as_percent_of_the_mean_size": 5.6, "mean_absolute_difference_in_changes_between_members_as_percent_of_their_mean_size": 25.0}, "r²SCAN-D4 against ωB97M-V": {"on_each_member's_sign": {"agree": 2, "disagree": 0}, "on_each_pair's_order": {"agree": 1, "disagree": 0}, "mean_difference": 0.025, "mean_absolute_difference_as_percent_of_the_mean_size": 1.3, "mean_absolute_difference_in_changes_between_members_as_percent_of_their_mean_size": 37.5}, "B2GP-PLYP-D3(BJ) against ωB97M-V": {"on_each_member's_sign": {"agree": 2, "disagree": 0}, "on_each_pair's_order": {"agree": 1, "disagree": 0}, "mean_difference": 0.185, "mean_absolute_difference_as_percent_of_the_mean_size": 9.4, "mean_absolute_difference_in_changes_between_members_as_percent_of_their_mean_size": 12.5}, "CCSD(T) against ωB97M-V": {"on_each_member's_sign": {"agree": 2, "disagree": 0}, "on_each_pair's_order": {"agree": 0, "disagree": 0, "too_close_to_tell": 1}, "mean_difference": 0.055, "mean_absolute_difference_as_percent_of_the_mean_size": 2.8, "mean_absolute_difference_in_changes_between_members_as_percent_of_their_mean_size": 37.5}}}]}